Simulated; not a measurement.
{"formula": "La4IrIn", "space_group": "C2/c", "property": "orbital make-up of the electronic states", "method": {"name": "r²SCAN, with Löwdin's projections of the states", "program": "our DFT code", "known_error": "In our tests on 61 crystals, our DFT code and VASP agreed within 0.05 eV on a centre and 1 point on a share nine times in ten, but another choice of orbitals often changes a share by 10 to 60% of itself, and typically moves a centre by 0.1 eV, or by 0.3 for an early metal's d and 0.7 for a metal's p."}, "notes": ["Our DFT code projects the states on free atoms' orbitals, made orthogonal by Löwdin's method, and our own script averages over energy, so counts and shares are approximate.", "A shell's centre is the mean energy of the middle 80% of its filled states, over all its element's atoms, and its marks are the means around their 10% and 90% points. Its count includes its share of the bonds, so a formally empty shell has one too.", "Energies are from the Fermi level, and states are counted down to −12 eV, or −17 for La 5d, In 5s and In 5p. A shell may have gaps between its marks, so its centre is a mean and needn't be a level. Weight in a distant band can pull a mark far out, and the centre too.", "Densities of states are of both spins, and are converged to about 5%, except beside narrow peaks and in dips. Those at the Fermi level are averaged over about 0.1 eV, so beside a steep edge they take in its tail.", "The rest of the states lies in shells that aren't named, such as most elements' outer s, or in no orbital, as between the atoms. Most metals' empty p shells aren't projected on, so their neighbours' counts and shares take in part of that weight.", "The d shell of La is wide enough to take in part of the neighbours' states, so its weight in the filled states and at the Fermi level can be too high.", "The f shell of La is empty in the free atom, so its count is mixed in from other states, and its weight in the filled states and at the Fermi level depends much on the projection.", "These states are calculated without spin–orbit coupling, which would split In 5p and Ir 5d."], "caution": "The crystal's structure or ground state is in some doubt; see the notes after the results.", "values": {"filled_shells": {"La 5d": {"electrons_per_atom": 2.2, "centre_eV": -1.6, "lower_mark_eV": -4.1, "upper_mark_eV": -0.3}, "La 4f": {"electrons_per_atom": 0.2, "centre_eV": -1.52, "lower_mark_eV": -3.4, "upper_mark_eV": -0.2}, "Ir 5d": {"electrons_per_atom": 7.9, "centre_eV": -2.89, "lower_mark_eV": -3.5, "upper_mark_eV": -1.8}, "In 5s": {"electrons_per_atom": 1.2, "centre_eV": -5.35, "lower_mark_eV": -5.7, "upper_mark_eV": -4.2}, "In 5p": {"electrons_per_atom": 2.2, "centre_eV": -1.22, "lower_mark_eV": -2.2, "upper_mark_eV": -0.4}}, "states_at_the_fermi_level_per_eV_per_atom": 0.74, "mean_states_per_eV_per_atom_in_ranges_from_the_fermi_level": {"−1.5 to 0 eV": 0.9, "−0.3 to 0 eV": 0.83, "0 to 0.3 eV": 0.89, "0 to 1.5 eV": 1.34}, "shares_at_the_fermi_level_percent": {"La 5d": 67, "In 5p": 9, "La 4f": 7, "Ir 5d": 4, "In 5s": 1, "the rest": 12}, "states_at_the_fermi_level_per_eV_per_atom_of_its_element": {"La 5d": 0.74, "La 4f": 0.079, "Ir 5d": 0.19, "In 5s": 0.029, "In 5p": 0.4}}, "structure": {"cell": {"a": 9.071, "b": 14.647, "c": 6.255, "beta": 114.22}, "sites": [["La", "8f", 0.1141, 0.1823, 0.0738], ["La", "8f", 0.2268, 0.4316, 0.347], ["Ir", "4e", 0, 0.0019, 0.25], ["In", "4e", 0, 0.6219, 0.25]], "relaxed_in": "r²SCAN", "starting_structure": "a guess, made by putting other elements into a known structure and scaling its cell"}, "ground_state": {"method": "r²SCAN", "program": "our DFT code", "energy_above_hull_meV_per_atom": 64, "magnetic_order": "ferromagnetic", "kind_of_order_is_decided_in_this_method": false}, "notes_on_the_results": {"notes": ["Within 1.5 eV of the Fermi level the density of states, per eV and atom and averaged over about 0.1 eV, is highest (1.75) at +1.00 eV. Within 1.5 eV of the Fermi level it is lowest (0.74) at the Fermi level.", "The remaining notes are on the crystal's structure and ground state.", "Another structure of this formula, one built by analogy with a form of Gd₄IrIn, in space group F-43m, lies 60 meV per atom below the crystal.", "DFT often gives a metal weak moments that the real one lacks, so this one's may not be real."]}, "run_times": {"this_property": ["Our DFT code, r²SCAN single point with density of states (12 atoms, 150 k-points, 972-point k-mesh for the density of states, spin-polarised): 4.5 min on 16 vCPUs (Intel Xeon)."]}}